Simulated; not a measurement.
{"formula": "RaIn2O4", "space_group": "P2_1/m", "property": "effective masses", "method": {"name": "r²SCAN without spin–orbit coupling or phonons, as the bare bands' conductivity masses, averaged over each edge's carriers at 300 K", "program": "The DFT code and BoltzTraP2 26.3.1", "known_error": "In our tests against HSE06 with spin–orbit coupling, r²SCAN's mean masses were 8% off for the electrons of 12 semiconductors and 13% off for the holes of nine, which were mostly too light."}, "notes": ["A carrier's mass is the harmonic mean over directions.", "The distance to the next band is the least at one k-point, among the states within 0.1 eV of the edge.", "Spin–orbit coupling on its heavy atoms can change the masses markedly.", "Coordinates of k are in the reciprocal axes of the conventional cell.", "The remaining notes are on the crystal's structure and ground state.", "Nearly all the compounds of Ra from which the hull is built are copies of like elements' compounds, so a missing competing phase is likelier than usual.", "The gap of an oxide of Zn, Cd, In or tetravalent Sn in r²SCAN is often half the real one."], "caution": "Some of these results are doubtful; see the notes after them.", "values": {"electron_mass_mₑ": 0.29, "electron_masses_by_direction_mₑ": {"along a": 0.27, "along b": 0.28, "normal to the ab plane": 0.33}, "electron_density_of_states_mass_mₑ": 0.29, "effective_density_of_conduction_states_at_300_K_per_cm3": 3.9e+18, "conduction_bottom_at": "Γ", "distance_to_the_next_conduction_band_eV": 2.08, "hole_mass_mₑ": 2.6, "hole_masses_by_direction_mₑ": {"at 10° from a": 2.0, "along b": 2.9, "at 10° from the normal to the ab plane": 3.3}, "hole_density_of_states_mass_mₑ": 5.3, "effective_density_of_valence_states_at_300_K_per_cm3": 3e+20, "valence_top_at": "near k = (0, 0.48, 0)", "distance_to_the_next_valence_band_eV": 0.0}, "structure": {"cell": {"a": 6.413, "b": 4.39, "c": 8.253, "beta": 101.1}, "sites": [["Ra", "2e", 0.2303, 0.25, 0.4245], ["In", "2e", 0.3464, 0.25, 0.8716], ["In", "2e", 0.8447, 0.25, 0.8926], ["O", "2e", 0.0412, 0.25, 0.7028], ["O", "2e", 0.1454, 0.25, 0.068], ["O", "2e", 0.5608, 0.25, 0.6979], ["O", "2e", 0.637, 0.25, 0.0683]], "relaxed_in": "r²SCAN", "starting_structure": "a guess, made by putting other elements into another crystal's structure, with its cell estimated from like compounds, by learned potentials and a fit to DFT's volumes"}, "ground_state": {"method": "r²SCAN", "program": "dft", "energy_above_hull_meV_per_atom": 0, "magnetic_order": "none"}, "notes_on_the_results": {"notes": ["A check of the slopes at some points suggests that the interpolation makes the holes about 10% too heavy."]}, "run_times": {"this_property": ["r²SCAN single point with band energies, 5 runs (14 atoms, 48 k-points): from 12 s (bands at 72 k-points) to 45 s (bands at 320 k-points) on 16 vCPUs, summing to 2.2 min.", "r²SCAN single point with band energies, 2 runs (14 atoms, 48 k-points): 20 s (bands at 1 k-point) and 34 s (bands at 26 k-points) on 4 vCPUs (Intel Xeon).", "BoltzTraP2, band interpolation and Boltzmann transport (14 atoms, 9 bands, 608 irreducible k-points): 38 s on 4 vCPUs (AMD EPYC).", "Together these used 42 vCPU-minutes."]}}